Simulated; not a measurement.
{"material": "Fm-3m CaF₂(111) on P3₁21 BiPO₄(0001)", "family": "junctions of semiconductors and insulators", "design": {"substrate": "BiPO4", "film": "CaF2", "fit": 1}, "method": "One abrupt interface between two stoichiometric slabs in vacuum, at 0 K, with the film strained to the substrate. Indices are on the axes of each space group's standard setting. Each crystal was relaxed beforehand in r²SCAN+rVV10 in VASP. The learned potential PET-MAD ranked its faces and endings, and with D3 chose the arrangement, and but for magnetic metals and some other magnets set the film's thinning and inner displacements and each slab's far face, which DFT holds as they are. r²SCAN+rVV10 in our DFT code (PAW, 480 eV, dipole correction) relaxed up to 6 Å on each side of the interface, and the same atoms of each slab alone, for up to three pairs of endings. The values are those of the pair with the highest work of separation less the cost of its two cuts, which is the potential's less what the bare slabs gain in DFT. Band edges are those of the unstrained bulk crystals in HSE06, plus any spin–orbit shift, lined up by the atoms' potentials in each slab's middle, and followed to the interface along any field there. The spin–orbit shifts of BiPO₄ are HSE06's own, on that build. They're how far the whole zone's edges move, against the mean potential, when the coupling is turned on.", "check_against_measurements": {"summary": "The valence offsets were compared with published measurements on 103 pairs, whatever face was measured, and the conduction offsets on 40, many of them derived from measured gaps. They were 0.91 and 0.93 eV off (root mean square). Half of the valence offsets were within 0.38 eV, but 19 missed by over 1 eV, and the worst by 3.9 eV. Sorted afterwards, those with a face that is said to be made neutral by a partly filled plane, or with a warning of a field, did no better than predicting no change, and those with a gap of over 6 eV were about 1.2 eV off. The work and the dipole are unchecked. About a fifth of the library was added after this comparison: most of its magnets, ordered alloys and semimetals, every crystal of over 24 atoms, and those with Pr, Nd or a noble gas.", "properties": {"valence offset": {"bar": "missed, with a mean error in a change of 0.92 eV, against a bar of 0.35 and 1.76 for predicting no change", "least_change_taken_as_resolved": "0.95 eV"}, "conduction offset": {"bar": "missed, with a mean error in a change of 0.70 eV, against a bar of 0.35 and 1.42 for predicting no change", "least_change_taken_as_resolved": "0.95 eV"}}}, "known_limit": "Our DFT code often warns that a k-mesh, which is shifted off Γ, lacks the crystal's symmetry. For 107 bulk crystals with that warning, the HSE06 gaps were within 0.1 eV of VASP's. Its effect on the slabs is untested.", "warnings": ["Nothing tests how far the two crystals would react in time, or whether this interface could be grown. Other faces, endings or oxygen contents can give very different values."], "caution": "Some of these results are doubtful; see the notes after them.", "substrate": {"formula": "BiPO4", "space_group": "P3_121", "lattice_lengths_A": [6.953, 6.953, 6.444], "face": "(0001)", "cells_in_the_ending": 2, "outer_planes_before_relaxing": "BiO₄, P₂ at 1.1 Å, Bi₂O₆ at 2.1 Å, O₂ at 2.4 Å", "on_the_relaxed_bare_face": "each element's outermost atom lies at a depth of 0.0 Å for O, 0.2 Å for Bi and 0.9 Å for P", "hse06_gap_eV": 4.91, "r2scan_rvv10_gap_without_spin_orbit_coupling_eV": 4.89, "spin_orbit_coupling_included": true, "bare_ionisation_energy_eV": 8.11, "bare_electron_affinity_eV": 3.2}, "film": {"formula": "CaF2", "space_group": "Fm-3m", "lattice_lengths_A": [5.427, 5.427, 5.427], "face": "(111)", "cells_in_the_ending": 1, "outer_planes_before_relaxing": "F, Ca at 0.8 Å, F at 1.6 Å", "on_the_relaxed_bare_face": "each element's outermost atom lies at a depth of 0.0 Å for F and 0.7 Å for Ca", "note": "The lattice lengths are the unstrained crystal's, and the bare levels the strained film's.", "hse06_gap_eV": 9.49, "r2scan_rvv10_gap_without_spin_orbit_coupling_eV": 7.94, "spin_orbit_coupling_included": false, "bare_ionisation_energy_eV": 9.36, "bare_electron_affinity_eV": -0.13}, "fit": "6 cells of CaF₂(111) on 2 of BiPO₄(0001), with [1-21] along [1-210], in 83.7 Å² and 216 atoms; the film is strained by +4.6% and +4.6% in the plane and −4.2% along its normal", "values": {"valence_offset_eV": -2.3, "conduction_offset_eV": 2.29, "work_of_separation_J_per_m2": 0.93, "shortest_distance_across_A": 2.25, "interface_dipole_eV": -1.04, "alignment": "straddling (type I), with the lower conduction edge in BiPO₄ and the higher valence edge in BiPO₄"}, "standard_errors": {}, "definitions": {"valence_offset_eV": "The film's valence edge less the substrate's.", "conduction_offset_eV": "The film's conduction edge less the substrate's.", "work_of_separation_J_per_m2": "The energy to part the interface into two relaxed slabs, with the film still strained.", "shortest_distance_across_A": "The shortest distance between an atom of the substrate and one of the film.", "interface_dipole_eV": "How far joining raises the film's levels against the substrate's, from where a common vacuum level puts them."}, "search": ["the learned potential PET-MAD, with D3's dispersion, relaxed 32 placings, and has a work of separation of 0.93 J/m² for this one", "BiPO₄(0001) is made neutral by a partly filled outer plane, and ends, before relaxing and in 2 cells of its face, in BiO₄, P₂ at 1.1 Å, Bi₂O₆ at 2.1 Å, O₂ at 2.4 Å", "CaF₂ ends, before relaxing and in one cell of its face, in F, Ca at 0.8 Å, F at 1.6 Å"], "other_endings": [], "bonding": "shortest distance across 2.25 Å (Ca–O, the film's atom first); contacts within 1.17 times their covalent radii and 0.7 Å of both atoms' shortest: Ca–O 4.8 per nm² at 2.25–2.38 Å, F–Bi 2.4 per nm² at 2.29–2.33 Å", "structure": {"cell_A": [[3.476, 6.021, 0.0], [-10.429, 6.021, 0.0], [0.0, 0.0, 50.4]], "symbols": "Bi O O O O P P O O O O Bi Bi O O O O P P O O O O Bi Bi O O O O P P O O O O Bi Bi O O O O P P O O O O Bi Bi O O O O P P O O O O Bi Bi O O O O P P O O O O Bi Bi O O O O P P O O O O Bi Bi O O O O P P O O O O Bi Bi O O O O P P O O O O Bi F Ca F F Ca F F Ca F F Ca F F Ca F F Ca F F Ca F F Ca F F Ca F F Ca F F Ca F F Ca F F Ca F F Ca F F Ca F F Ca F F Ca F F Ca F F Ca F F Ca F F Ca F F Ca F F Ca F F Ca F F Ca F F Ca F F Ca F F Ca F F Ca F F Ca F F Ca F F Ca F F Ca F F Ca F F Ca F F Ca F", "substrate_atoms": 108, "positions_from_the_learned_potential_A": [[1.59, 2.76, 6.93], [-0.49, 3.24, 6.76], [-4.48, 10.32, 6.99], [-3.02, 3.4, 6.74], [-6.99, 9.99, 6.94], [-1.83, 3.4, 7.6], [-5.7, 9.85, 7.79], [-1.62, 4.7, 8.49], [-5.65, 10.85, 9.02], [-1.83, 2.28, 8.71], [-5.62, 8.47, 8.46], [-0.02, 6.12, 8.79], [-7.05, 5.59, 8.67], [1.3, 3.93, 8.81], [-5.78, 3.88, 8.9], [-1.61, 7.52, 8.93], [-8.64, 7.62, 8.81], [1.5, 2.76, 9.83], [-1.98, 8.72, 9.8], [0.31, 2.48, 10.71], [-3.16, 8.36, 10.72], [-4.31, 3.04, 10.79], [-7.77, 9.04, 10.78], [-1.86, 3.18, 10.8], [-5.29, 9.07, 10.84], [-0.39, 5.38, 10.84], [-7.43, 5.24, 10.92], [1.34, 7.03, 11.12], [-5.66, 6.91, 11.03], [0.47, 6.07, 11.94], [-6.53, 6.01, 11.92], [1.29, 5.07, 12.77], [-5.66, 5.07, 12.77], [-0.44, 6.77, 12.95], [-7.4, 6.77, 12.95], [1.67, 2.89, 13.0], [-1.81, 8.91, 13.0], [-0.87, 3.0, 13.05], [-4.34, 9.02, 13.05], [-3.2, 3.65, 13.23], [-6.68, 9.67, 13.23], [-1.95, 3.38, 14.07], [-5.43, 9.4, 14.07], [-1.56, 4.6, 14.92], [-5.04, 10.62, 14.92], [-2.17, 2.25, 15.1], [-5.64, 8.27, 15.1], [0.14, 6.02, 15.15], [-6.81, 6.02, 15.15], [1.31, 3.77, 15.2], [-5.64, 3.77, 15.2], [-1.56, 7.44, 15.38], [-8.52, 7.44, 15.38], [1.53, 2.65, 16.22], [-1.95, 8.67, 16.22], [0.27, 2.37, 17.06], [-3.2, 8.39, 17.06], [-4.34, 3.02, 17.25], [-7.82, 9.04, 17.25], [-1.81, 3.14, 17.3], [-5.29, 9.16, 17.3], [-0.44, 5.27, 17.34], [-7.4, 5.27, 17.34], [1.29, 6.97, 17.53], [-5.66, 6.97, 17.53], [0.42, 6.02, 18.37], [-6.53, 6.02, 18.37], [1.29, 5.07, 19.21], [-5.66, 5.07, 19.21], [-0.44, 6.77, 19.4], [-7.4, 6.77, 19.4], [1.67, 2.89, 19.44], [-1.81, 8.91, 19.44], [-0.87, 3.0, 19.49], [-4.34, 9.02, 19.49], [-3.2, 3.65, 19.68], [-6.68, 9.67, 19.68], [-1.94, 3.39, 20.51], [-5.42, 9.4, 20.52], [-1.57, 4.62, 21.37], [-5.06, 10.62, 21.38], [-2.15, 2.28, 21.58], [-5.62, 8.26, 21.53], [0.15, 5.97, 21.64], [-6.86, 6.06, 21.69], [1.24, 3.8, 21.63], [-5.69, 3.79, 21.58], [-1.57, 7.46, 21.75], [-8.52, 7.5, 21.83], [1.54, 2.72, 22.71], [-1.97, 8.69, 22.58], [0.27, 2.39, 23.51], [-3.17, 8.43, 23.5], [-4.31, 3.08, 23.57], [-7.75, 9.17, 23.61], [-1.78, 3.12, 23.65], [-5.45, 9.18, 23.69], [-0.47, 5.33, 23.76], [-7.38, 5.32, 23.88], [1.2, 7.07, 24.12], [-5.67, 7.03, 24.01], [0.3, 6.07, 24.91], [-6.53, 6.1, 24.93], [1.11, 5.15, 25.77], [-5.53, 5.12, 25.64], [-0.76, 6.82, 25.78], [-7.32, 6.84, 25.97], [-1.85, 8.88, 25.56], [1.89, 4.88, 43.66], [-0.43, 4.88, 42.93], [0.73, 2.87, 42.21], [-0.43, 4.88, 40.65], [0.72, 2.88, 39.94], [1.89, 4.88, 39.23], [0.73, 2.88, 37.63], [1.88, 4.88, 36.93], [-0.43, 4.88, 36.22], [1.88, 4.88, 34.63], [-0.43, 4.88, 33.93], [0.73, 2.88, 33.22], [-0.46, 4.89, 31.61], [0.78, 2.88, 30.81], [1.87, 4.97, 30.25], [-8.73, 8.86, 28.56], [1.81, 5.05, 27.93], [-0.42, 4.54, 28.07], [-1.59, 6.88, 43.66], [-3.91, 6.89, 42.93], [-2.75, 4.88, 42.21], [-3.91, 6.89, 40.65], [-2.75, 4.89, 39.94], [-1.59, 6.89, 39.23], [-2.75, 4.88, 37.63], [-1.59, 6.89, 36.93], [-3.91, 6.89, 36.22], [-1.59, 6.89, 34.63], [-3.91, 6.89, 33.93], [-2.75, 4.88, 33.22], [-3.92, 6.88, 31.64], [-2.75, 4.87, 30.96], [-1.69, 6.92, 30.21], [-2.93, 4.76, 28.64], [-1.53, 6.49, 28.01], [-3.69, 7.14, 27.61], [-1.59, 2.87, 43.66], [-3.91, 2.87, 42.93], [0.73, 6.88, 42.21], [-3.91, 2.87, 40.65], [0.72, 6.89, 39.94], [-1.59, 2.88, 39.23], [0.73, 6.89, 37.63], [-1.59, 2.88, 36.93], [-3.91, 2.88, 36.22], [-1.59, 2.88, 34.63], [-3.91, 2.88, 33.93], [0.73, 6.89, 33.22], [-3.9, 2.88, 31.61], [0.75, 6.9, 30.96], [-1.54, 2.84, 30.15], [0.6, 6.97, 28.64], [-1.82, 2.82, 27.9], [-3.09, 3.39, 25.98], [-5.07, 8.89, 43.66], [-7.38, 8.89, 42.93], [-6.22, 6.88, 42.21], [-7.38, 8.89, 40.65], [-6.23, 6.89, 39.94], [-5.07, 8.9, 39.23], [-6.23, 6.89, 37.63], [-5.07, 8.9, 36.93], [-7.39, 8.9, 36.22], [-5.07, 8.9, 34.63], [-7.39, 8.9, 33.93], [-6.23, 6.89, 33.22], [-7.38, 8.88, 31.59], [-6.27, 6.88, 30.96], [-4.95, 8.91, 30.22], [-6.28, 7.12, 28.67], [-5.09, 8.92, 27.97], [-4.66, 9.17, 25.82], [-5.07, 4.88, 43.66], [-7.38, 4.88, 42.93], [-2.75, 8.89, 42.21], [-7.38, 4.88, 40.65], [-2.75, 8.9, 39.94], [-5.07, 4.88, 39.23], [-2.75, 8.9, 37.63], [-5.07, 4.88, 36.93], [-7.39, 4.88, 36.22], [-5.07, 4.88, 34.63], [-7.39, 4.88, 33.93], [-2.75, 8.9, 33.22], [-7.38, 4.87, 31.66], [-2.74, 8.93, 30.96], [-5.12, 4.91, 30.24], [-4.96, 2.89, 27.91], [-5.07, 5.28, 27.99], [-7.22, 4.65, 28.18], [-8.54, 6.88, 43.66], [-0.43, 0.87, 42.93], [-6.22, 10.9, 42.21], [-0.43, 0.87, 40.65], [-6.23, 10.91, 39.94], [-8.54, 6.89, 39.23], [-6.23, 10.9, 37.63], [-8.54, 6.89, 36.93], [-0.43, 0.87, 36.22], [-8.54, 6.89, 34.63], [-0.43, 0.87, 33.93], [-6.23, 10.9, 33.22], [-0.42, 0.89, 31.63], [-6.25, 10.89, 30.92], [-8.6, 6.76, 30.22], [-6.38, 10.73, 28.47], [-8.55, 6.69, 27.92], [-0.4, 1.08, 27.58]], "relaxed_positions_A": [[1.59, 2.76, 6.93], [-0.49, 3.24, 6.76], [-4.48, 10.32, 6.99], [-3.02, 3.4, 6.74], [-6.99, 9.99, 6.94], [-1.83, 3.4, 7.6], [-5.7, 9.85, 7.79], [-1.62, 4.7, 8.49], [-5.65, 10.85, 9.02], [-1.83, 2.28, 8.71], [-5.62, 8.47, 8.46], [-0.02, 6.12, 8.79], [-7.05, 5.59, 8.67], [1.3, 3.93, 8.81], [-5.78, 3.88, 8.9], [-1.61, 7.52, 8.93], [-8.64, 7.62, 8.81], [1.5, 2.76, 9.83], [-1.98, 8.72, 9.8], [0.31, 2.48, 10.71], [-3.16, 8.36, 10.72], [-4.31, 3.04, 10.79], [-7.77, 9.04, 10.78], [-1.86, 3.18, 10.8], [-5.29, 9.07, 10.84], [-0.39, 5.38, 10.84], [-7.43, 5.24, 10.92], [1.34, 7.03, 11.12], [-5.66, 6.91, 11.03], [0.47, 6.07, 11.94], [-6.53, 6.01, 11.92], [1.29, 5.07, 12.77], [-5.66, 5.07, 12.77], [-0.44, 6.77, 12.95], [-7.4, 6.77, 12.95], [1.67, 2.89, 13.0], [-1.81, 8.91, 13.0], [-0.87, 3.0, 13.05], [-4.34, 9.02, 13.05], [-3.2, 3.65, 13.23], [-6.68, 9.67, 13.23], [-1.95, 3.38, 14.07], [-5.43, 9.4, 14.07], [-1.56, 4.6, 14.92], [-5.04, 10.62, 14.92], [-2.17, 2.25, 15.1], [-5.64, 8.27, 15.1], [0.14, 6.02, 15.15], [-6.81, 6.02, 15.15], [1.31, 3.77, 15.2], [-5.64, 3.77, 15.2], [-1.56, 7.44, 15.38], [-8.52, 7.44, 15.38], [1.53, 2.65, 16.22], [-1.95, 8.67, 16.22], [0.27, 2.37, 17.06], [-3.2, 8.39, 17.06], [-4.34, 3.02, 17.25], [-7.82, 9.04, 17.25], [-1.81, 3.14, 17.3], [-5.29, 9.16, 17.3], [-0.44, 5.27, 17.34], [-7.4, 5.27, 17.34], [1.29, 6.97, 17.53], [-5.66, 6.97, 17.53], [0.42, 6.02, 18.37], [-6.53, 6.02, 18.37], [1.29, 5.07, 19.21], [-5.66, 5.07, 19.21], [-0.44, 6.77, 19.4], [-7.4, 6.77, 19.4], [1.67, 2.89, 19.44], [-1.81, 8.91, 19.44], [-0.87, 3.0, 19.49], [-4.34, 9.02, 19.49], [-3.2, 3.65, 19.68], [-6.68, 9.67, 19.68], [-1.94, 3.4, 20.51], [-5.42, 9.41, 20.52], [-1.56, 4.63, 21.35], [-5.06, 10.64, 21.36], [-2.15, 2.3, 21.59], [-5.63, 8.28, 21.55], [0.17, 5.97, 21.62], [-6.86, 6.05, 21.67], [1.25, 3.77, 21.64], [-5.7, 3.77, 21.58], [-1.57, 7.44, 21.77], [-8.54, 7.46, 21.85], [1.54, 2.68, 22.72], [-1.97, 8.67, 22.58], [0.26, 2.38, 23.52], [-3.18, 8.41, 23.5], [-4.32, 3.07, 23.57], [-7.75, 9.11, 23.64], [-1.76, 3.13, 23.65], [-5.46, 9.18, 23.68], [-0.43, 5.35, 23.76], [-7.32, 5.31, 23.88], [1.24, 7.1, 24.15], [-5.62, 7.04, 24.04], [0.33, 6.09, 24.91], [-6.49, 6.1, 24.93], [1.13, 5.17, 25.77], [-5.49, 5.12, 25.65], [-0.75, 6.83, 25.77], [-7.3, 6.82, 25.97], [-1.86, 8.88, 25.55], [1.88, 4.87, 43.62], [-0.44, 4.88, 42.89], [0.72, 2.87, 42.17], [-0.44, 4.88, 40.61], [0.72, 2.88, 39.9], [1.88, 4.88, 39.19], [0.72, 2.87, 37.6], [1.88, 4.88, 36.89], [-0.44, 4.88, 36.18], [1.88, 4.88, 34.6], [-0.44, 4.88, 33.89], [0.72, 2.87, 33.18], [-0.47, 4.89, 31.59], [0.78, 2.88, 30.77], [1.86, 4.97, 30.25], [-8.71, 8.86, 28.56], [1.81, 5.04, 27.91], [-0.42, 4.53, 28.09], [-1.6, 6.88, 43.62], [-3.91, 6.89, 42.89], [-2.76, 4.88, 42.17], [-3.92, 6.89, 40.61], [-2.76, 4.89, 39.9], [-1.6, 6.89, 39.19], [-2.76, 4.88, 37.6], [-1.6, 6.89, 36.89], [-3.92, 6.89, 36.18], [-1.6, 6.89, 34.6], [-3.92, 6.89, 33.89], [-2.76, 4.88, 33.18], [-3.93, 6.88, 31.62], [-2.76, 4.86, 30.92], [-1.69, 6.9, 30.2], [-2.94, 4.75, 28.63], [-1.53, 6.49, 27.99], [-3.7, 7.15, 27.67], [-1.6, 2.87, 43.62], [-3.91, 2.87, 42.89], [0.72, 6.88, 42.17], [-3.92, 2.87, 40.61], [0.72, 6.89, 39.9], [-1.6, 2.87, 39.19], [0.72, 6.89, 37.6], [-1.6, 2.88, 36.89], [-3.92, 2.87, 36.18], [-1.6, 2.87, 34.6], [-3.92, 2.88, 33.89], [0.72, 6.89, 33.18], [-3.91, 2.88, 31.59], [0.74, 6.9, 30.92], [-1.55, 2.84, 30.14], [0.6, 6.97, 28.62], [-1.82, 2.82, 27.88], [-3.11, 3.39, 26.0], [-5.08, 8.89, 43.62], [-7.39, 8.89, 42.89], [-6.23, 6.88, 42.17], [-7.39, 8.89, 40.61], [-6.24, 6.89, 39.9], [-5.08, 8.9, 39.19], [-6.23, 6.89, 37.6], [-5.08, 8.9, 36.89], [-7.39, 8.9, 36.18], [-5.08, 8.9, 34.6], [-7.39, 8.9, 33.89], [-6.24, 6.89, 33.18], [-7.39, 8.88, 31.57], [-6.28, 6.88, 30.93], [-4.97, 8.9, 30.22], [-6.29, 7.11, 28.66], [-5.11, 8.92, 27.95], [-4.65, 9.2, 25.83], [-5.08, 4.87, 43.62], [-7.39, 4.88, 42.89], [-2.76, 8.89, 42.17], [-7.39, 4.88, 40.61], [-2.76, 8.9, 39.9], [-5.08, 4.88, 39.19], [-2.76, 8.9, 37.6], [-5.08, 4.88, 36.89], [-7.39, 4.88, 36.18], [-5.08, 4.88, 34.6], [-7.39, 4.88, 33.89], [-2.76, 8.9, 33.18], [-7.39, 4.87, 31.64], [-2.75, 8.93, 30.92], [-5.12, 4.91, 30.24], [-4.97, 2.88, 27.93], [-5.08, 5.27, 27.99], [-7.22, 4.64, 28.23], [-8.55, 6.88, 43.62], [-0.44, 0.87, 42.89], [-6.23, 10.9, 42.17], [-0.44, 0.87, 40.61], [-6.24, 10.91, 39.9], [-8.55, 6.89, 39.19], [-6.23, 10.9, 37.6], [-8.55, 6.89, 36.89], [-0.44, 0.87, 36.18], [-8.55, 6.89, 34.6], [-0.44, 0.87, 33.89], [-6.24, 10.9, 33.18], [-0.43, 0.89, 31.61], [-6.26, 10.88, 30.88], [-8.61, 6.76, 30.21], [-6.39, 10.74, 28.47], [-8.55, 6.69, 27.9], [-0.39, 1.08, 27.61]], "largest_force_eV_per_A": 0.027}, "notes_on_the_results": {"warnings": ["BiPO₄'s bare levels, and so the dipole, are those of its partly filled plane, and may be far from a real surface's. So may the line-up, where the crystals hardly bond.", "In the slab of CaF₂, the elements' potentials have shifted from the bulk's by amounts that differ by 0.28 eV, and their mean places its edges.", "The joined cell has rearranged, moving an atom of F in CaF₂ by 3.1 Å, and another search could end elsewhere.", "The crystals have begun to react or mix, and the values include that. These atoms have lost at least half of their shortest bonds to their own crystal, and are bonded to the other: 2 F of CaF₂ (from Ca to Bi).", "Alone, the slab of BiPO₄ has rearranged, moving an atom of O by 1.4 Å. Its bare levels are that slab's, and the work is measured against it.", "The comparison with measurements had no search of the whole zone, and took every spin–orbit shift from r²SCAN, so it doesn't test how the edges of BiPO₄ are found here."]}, "run_times": ["structure search with the learned potential PET-MAD and D3 (216 atoms): 1,248 s on 16 vCPUs (AMD EPYC).", "r²SCAN+rVV10 potentials and edges of a bulk crystal in our DFT code, 2 runs (3 to 18 atoms): 7 to 9 s each on 16 vCPUs (AMD EPYC, Intel Xeon).", "HSE06 band edges of a bulk crystal in our DFT code, 2 runs (3 to 18 atoms): 5 to 23 s each on 16 vCPUs (AMD EPYC, Intel Xeon).", "r²SCAN+rVV10 relaxation of a slab in our DFT code, 3 runs (108 to 216 atoms): 76 to 491 s each on 16 vCPUs (AMD EPYC).", "r²SCAN+rVV10 single point of a slab in our DFT code, 3 runs (108 to 216 atoms): 69 to 238 s each on 16 vCPUs (AMD EPYC).", "HSE06 band edges of BiPO₄, at listed points and over the zone, in our DFT code (18 atoms): 28 s on 16 vCPUs (AMD EPYC).", "HSE06 band edges of BiPO₄ over the zone, without and with spin–orbit coupling, each started from r²SCAN, in our DFT code (18 atoms): 442 s on 16 vCPUs (Intel Xeon).", "HSE06 band edges of CaF₂, at listed points and over the zone, in our DFT code (3 atoms): 7 s on 16 vCPUs (AMD EPYC)."]}